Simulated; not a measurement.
{"formula": "Tl2U3O8(TeO3)2", "space_group": "P-1", "property": "effective masses", "method": {"name": "r²SCAN without spin–orbit coupling or phonons, as the bare bands' conductivity masses, averaged over each edge's carriers at 300 K", "program": "The DFT code and BoltzTraP2 26.3.1"}, "notes": ["A carrier's mass is the harmonic mean over directions.", "The distance to the next band is the least at one k-point, among the states within 0.1 eV of the edge.", "A density-of-states mass gives the effective density of states at 300 K, and can lie under the conductivity mass where a band isn't parabolic.", "Values are capped at 50 mₑ. A heavier mass is only rough, and the interpolation's noise can make it far too light.", "In reality an actinide's 5f bands are much changed by spin–orbit coupling and by correlation, which are left out, so the figures for any edge that is made of them are only a rough guide.", "Coordinates of k are in the reciprocal axes of the conventional cell.", "The remaining notes are on the crystal's structure and ground state.", "Where empty 5f levels set the gap, that in r²SCAN can be far narrower than a hybrid functional's, and we haven't tested it against measurement.", "With spin–orbit coupling a gap in r²SCAN is usually too narrow, so it needn't be nearer the real one than the gap without."], "caution": "Some of these results are doubtful; see the notes after them.", "values": {"electron_mass_mₑ": 39, "electron_masses_by_direction_mₑ": {"at 2° from a": 15, "at 16° from [011]": "over 50", "at 7° from [01−1]": "over 50"}, "electron_density_of_states_mass_mₑ": 23, "effective_density_of_conduction_states_at_300_K_per_cm3": 2.7e+21, "conduction_bottom_at": "Γ", "distance_to_the_next_conduction_band_eV": 0.0, "hole_mass_mₑ": 9.0, "hole_masses_by_direction_mₑ": {"at 17° from a": 6.2, "at 13° from [1−11]": 8.8, "at 20° from [111]": 17}, "hole_density_of_states_mass_mₑ": 8.5, "effective_density_of_valence_states_at_300_K_per_cm3": 6.2e+20, "valence_top_at": "zone-boundary point k = (0, 0.5, −0.5)", "distance_to_the_next_valence_band_eV": 0.17}, "structure": {"cell": {"a": 7.004, "b": 7.154, "c": 8.122, "alpha": 105.92, "beta": 101.57, "gamma": 99}, "sites": [["Tl", "2i", 0.2963, 0.6136, 0.1654], ["U", "1a", 0, 0, 0], ["U", "2i", 0.3978, 0.8296, 0.7634], ["Te", "2i", 0.1601, 0.318, 0.4843], ["O", "2i", 0.0398, 0.2183, 0.9255], ["O", "2i", 0.0361, 0.7951, 0.7338], ["O", "2i", 0.1961, 0.5854, 0.4877], ["O", "2i", 0.3191, 0.9888, 0.0261], ["O", "2i", 0.3605, 0.2567, 0.372], ["O", "2i", 0.3816, 0.0352, 0.6753], ["O", "2i", 0.3977, 0.6093, 0.8383]], "relaxed_in": "r²SCAN", "starting_structure": "a guess, made by putting other elements into another crystal's structure, and relaxing or resizing it with learned potentials"}, "ground_state": {"method": "r²SCAN", "program": "dft", "energy_above_hull_meV_per_atom": 0, "magnetic_order": "none"}, "notes_on_the_results": {"notes": ["Electrons, whose edge lies at Γ: 14.8 mₑ at 2° from a, 110 at 16° from [011] and 1600 at 7° from [01−1], with a harmonic mean of 38.8. Their density-of-states mass, with all bands and valleys, is 22.8 mₑ. At the edge's own wavevector, the next band lies 0.04 eV higher. Among the states within 0.1 eV of the edge, that vertical distance falls to zero.", "The valence band comes within 0.02 eV of its top at Γ too.", "HSE06 puts the conduction bottom at zone-boundary point k = (0.5, 0, −0.5), so the electrons' masses may differ from these.", "With spin–orbit coupling the conduction bottom is at a point near k = (0.42, 0.21, −0.58), so the electrons' masses may differ from these."], "on_the_method": {"known_error": "We have no test on bands as narrow as its electrons' and holes', whose masses depend strongly on the functional, and whose real carriers often hop as small polarons."}}, "run_times": {"this_property": ["r²SCAN single point with band energies, 4 runs (21 atoms, 36 k-points): from 26 s (bands at 88 k-points) to 55 s (bands at 320 k-points) on 16 vCPUs (Intel Xeon), summing to 2.7 min.", "BoltzTraP2, band interpolation and Boltzmann transport (21 atoms, 13 bands, 350 irreducible k-points): 8 s on 4 vCPUs (Intel Xeon).", "Together these used 43 vCPU-minutes."]}}